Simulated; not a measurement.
{"formula": "HfNbAl6", "space_group": "P4/mmm", "property": "Bader charges", "method": {"name": "r²SCAN, with Bader's analysis of the density", "program": "our DFT code", "known_error": "In our tests on over 100 crystals, our DFT code's and VASP's mean charges of an element differed by 0.01 e in the median, and by about 0.3 e at most, in perchlorates, where our DFT code's match a calculation with all the electrons."}, "notes": ["Sites are numbered by element in the order of the structure's list, and are given only where an element's atoms differ by 0.05 e or more.", "A Bader charge is not an oxidation state: in a salt it's usually smaller, and in an alloy it also counts how the atoms share the space.", "Our own script averages the atoms' charges, and gives any maximum of the density on a bond between two like atoms of a non-metal or metalloid to those atoms.", "Electrons between the atoms, as in an electride, count as an atom's unless the density has a maximum there.", "The values leave out spin–orbit coupling."], "structure": {"cell": {"a": 3.872, "c": 8.739}, "sites": [["Hf", "1a", 0, 0, 0], ["Nb", "1d", 0.5, 0.5, 0.5], ["Al", "1b", 0, 0, 0.5], ["Al", "1c", 0.5, 0.5, 0], ["Al", "4i", 0, 0.5, 0.2543]], "relaxed_in": "r²SCAN", "starting_structure": "a guess, made by putting other elements into a structure that a learned potential had relaxed, and scaling its cell"}, "values": {"mean_charges_e": {"Hf": 0.69, "Nb": -0.43, "Al": -0.04}, "charges_of_unlike_sites_e": {"Al1": 0.25, "Al2": -0.26, "Al3": -0.06}, "mean_basin_volumes_Å3": {"Hf": 16.9, "Nb": 20.7, "Al": 15.6}}, "ground_state": {"method": "r²SCAN", "program": "our DFT code", "energy_above_hull_meV_per_atom": 13, "magnetic_order": "none"}, "run_times": {"this_property": ["Our DFT code, r²SCAN single point with Bader charges (8 atoms, 648 k-points): 29 s on 4 vCPUs (AMD EPYC)."]}}